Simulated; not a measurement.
{"subject": "Diffusion of the Co vacancy along the coincidence interface of Si-terminated CoSi2(111) with Si-terminated 3C-SiC(111)", "series": ["Vacancies, alone or with a guest, diffusing along the coincidence interface of Si-terminated CoSi2(111) with Si-terminated 3C-SiC(111), in which the moving element changes", "Diffusion of the Co vacancy along interfaces of CoSi2 (fluorite), in which the liner or cap changes"], "method": "Plane-wave PAW r²SCAN, at a cutoff of 510 eV, with no spin–orbit coupling, zero-point energy, tunnelling or entropy. The periodic cell has 212 sites and one defect, 11.3 Å from its images. Its size is fixed, as are the atoms at its second interface, 12.5 Å away through the CoSi2 and 10.1 Å on the other side. The perfect crystal's cell has 96 sites, and meshes that are about as dense. A learned potential proposed the defect's forms and the hops between them, some of several atoms at once, from 4.5 Å into the CoSi2, where heights are negative, to 1.0 Å beyond the interface. Any Si site of the SiC in that zone counted as the wire's do. An optimiser of ours then relaxed on r²SCAN's forces the forms that might be lowest, and the forms and saddles of the lowest routes, aiming at 0.03 eV/Å, on 4 k-points and with a Gaussian smearing of 0.25 eV. Those runs had no spin. Hops in which atoms pass from site to site in a ring round the cell, or that take an antisite about half its width from the rest of the defect, were left out. Each relaxed hop was traced from end to end, in steps that move no atom by more than about 1 Å, so a short one may have no points but its ends and its top. No frequencies were calculated. Each energy is a single point on 25 k-points, with a search for lower electronic states, extrapolated from a smearing of 0.15 eV. There the program solves a few k-points and interpolates to the rest, and the search's trials take a coarser mesh. The other methods are such single points on r²SCAN's deciding structures, on 25 k-points, scaled to their own volume of CoSi2: PBEsol (390 eV, lengths × 0.9993) and RPBE (390 eV, lengths × 1.0144). Lengths, charges and moments are r²SCAN's. A route is a chain of hops that carries the defect on without end, at least partly along the named direction, and its migration barrier is its highest point over that defect's lowest form. Either element could hop into the vacancy, making antisites near it (up to three in the search's starts), so the defect is any such group that lacks one Co atom, and it travels whole. Routes that need a second vacancy are left out. The clean interface has the crystal's composition, and a strongly bound defect may mean that a real one doesn't. Each migration barrier counts from the lowest state in its own cell, so where the interface binds the mover it can have a higher one than the crystal and still carry more.", "known_errors": "In random cases without a gap, a second search, twice as hard and on another potential, changed the easiest direction's value by 0.03 eV on average (2% of the mean value), and by over 0.1 eV in 4 of 32, and the other direction's by 0.02 eV on average (1% of the mean value), and by over 0.1 eV in 3 of 32. In tests, mostly of metals' grain boundaries, a new search in a cell of about twice the area changed the easiest direction's value by 0.15 eV on average (8% of the mean value), and by over 0.1 eV in 7 of 12, and the other direction's by 0.13 eV on average (6% of the mean value), and by over 0.1 eV in 3 of 11. One ordered boundary or interface at 0 K isn't a real one, which is more disordered and has many routes. ", "lab_check": "This sort missed its lab check, of activation energies along wires' interfaces. Differences between liners or caps were off by 0.39 eV, or 128% of their measured size. Real liners and caps are often amorphous, and ours are crystals.", "clean_interface": {"method": "r²SCAN", "surface_cells_of_wire_and_partner": [9, 13], "angle_between_their_shortest_lattice_vectors_deg": 13.9, "wire_strain_percent": 0, "partner_principal_strains_percent": [1.5, 1.5], "wire_thickness_A": 12.5, "partner_thickness_A": 10.2, "wire_atoms_in_a_full_layer": 27, "wire_atoms_added_at_the_interface": 0, "wires_outer_layers": [{"atoms": 27, "spacing_from_the_partners_first_layer_A": 2.81}], "pairs_across_the_interface": {"Co-C": {"shortest_A": 3.48}, "Co-Si": {"shortest_A": 2.53, "within_2.84_A": {"pairs_per_nm2": 5.4, "mean_A": 2.58}}, "Si-C": {"shortest_A": 2.94}, "Si-Si": {"shortest_A": 2.36, "within_2.66_A": {"pairs_per_nm2": 8.2, "mean_A": 2.46}}}, "a_layer_of_the_wire": "It has 3 planes, over which its values are means. The outermost plane is 2.18 Å from the partner's first layer.", "work_of_separation_J_m2": 2.98, "work_of_parting_one_layer_within_the_wire_J_m2": 3.09, "found_by": "learned potentials' searches over translations and the number of the wire's formula units, with the lowest forms relaxed in r²SCAN. The orientation and termination were chosen, and the interface was kept sharp."}, "in_the_perfect_crystal": [{"defect": "the Co vacancy", "searched": {"PET-OMAT": {"starts": 76, "forms": 35, "paths": 218}, "r²SCAN": {"forms": 7, "paths": 2, "further_tops_looked_at": 4}}, "forms": [{"form": "A", "emptiest_Co_site_before_it_was_emptied": {"neighbours_A": {"Si": [2.3, 2.3, 2.3, 2.3, 2.3, 2.3, 2.3, 2.3]}, "next_atom_beyond_those_A": 3.76, "Voronoi_volume_A3": 10.6}, "nearest_atom_to_that_site_now_A": 2.27, "over_the_lowest_form_eV": {"r²SCAN": 0.0}}, {"form": "B", "emptiest_Co_site_before_it_was_emptied": {"neighbours_A": {"Si": [2.3, 2.3, 2.3, 2.3, 2.3, 2.3, 2.3, 2.3]}, "next_atom_beyond_those_A": 3.76, "Voronoi_volume_A3": 10.6}, "nearest_atom_to_that_site_now_A": 2.27, "host_atoms_well_off_their_sites": 1, "over_the_lowest_form_eV": {"r²SCAN": 1.42}}, {"form": "C", "antisites": ["Si on Co, 4.4 Å from the empty site"], "element_of_the_empty_site": "Si", "emptiest_Si_site_before_it_was_emptied": {"neighbours_A": {"Co": [2.3, 2.3, 2.3, 2.3], "Si": [2.66, 2.66, 2.66, 2.66, 2.66, 2.66]}, "next_atom_beyond_those_A": 3.76, "Voronoi_volume_A3": 13.5}, "nearest_atom_to_that_site_now_A": 2.15, "over_the_lowest_form_eV": {"r²SCAN": 2.16}}, {"form": "D", "antisites": ["Co on Si, 2.3 Å from the empty site", "Si on Co, 3.8 Å from the empty site"], "element_of_the_empty_site": "Co", "emptiest_Co_site_before_it_was_emptied": {"neighbours_A": {"Si": [2.3, 2.3, 2.3, 2.3, 2.3, 2.3, 2.3, 2.3]}, "next_atom_beyond_those_A": 3.76, "Voronoi_volume_A3": 10.6}, "nearest_atom_to_that_site_now_A": 1.95, "over_the_lowest_form_eV": {"r²SCAN": 2.42}}, {"form": "E", "antisites": ["Si on Co, 3.8 Å from the empty site"], "atoms_between_sites": ["Co"], "element_of_the_empty_site": "Co", "emptiest_Co_site_before_it_was_emptied": {"neighbours_A": {"Si": [2.3, 2.3, 2.3, 2.3, 2.3, 2.3, 2.3, 2.3]}, "next_atom_beyond_those_A": 3.76, "Voronoi_volume_A3": 10.6}, "nearest_atom_to_that_site_now_A": 2.16, "host_atoms_well_off_their_sites": 1, "over_the_lowest_form_eV": {"r²SCAN": 2.59}}, {"form": "F", "antisites": ["Si on Co, 2.3 Å from the empty site", "Si on Co, 2.3 Å from the empty site"], "atoms_between_sites": ["Co"], "element_of_the_empty_site": "Si", "emptiest_Si_site_before_it_was_emptied": {"neighbours_A": {"Co": [2.3, 2.3, 2.3, 2.3], "Si": [2.66, 2.66, 2.66, 2.66, 2.66, 2.66]}, "next_atom_beyond_those_A": 3.76, "Voronoi_volume_A3": 13.5}, "nearest_atom_to_that_site_now_A": 1.96, "host_atoms_well_off_their_sites": 1, "over_the_lowest_form_eV": {"r²SCAN": 2.94}}, {"form": "G", "emptiest_Co_site_before_it_was_emptied": {"neighbours_A": {"Si": [2.3, 2.3, 2.3, 2.3, 2.3, 2.3, 2.3, 2.3]}, "next_atom_beyond_those_A": 3.76, "Voronoi_volume_A3": 10.6}, "nearest_atom_to_that_site_now_A": 2.26, "host_atoms_well_off_their_sites": 2, "over_the_lowest_form_eV": {"r²SCAN": 3.37}}], "main_hops": [{"hop": 1, "between_forms": ["A", "B"], "atoms_that_move_A": [["Co", 2.55]], "Co_at_the_top": {"neighbours_A": {"Si": [2.13, 2.14, 2.16, 2.17]}, "next_atom_beyond_those_A": 2.74, "Voronoi_volume_A3": 13.2, "Bader_charge_e": -0.87}, "top_over_its_two_ends_eV": {"r²SCAN": [2.63, 1.2]}, "top_over_the_lowest_form_eV": {"r²SCAN": 2.63}}], "lowest_route_in_any_direction": {"hops_in_a_repeat": 2, "repeat_A": 3.76, "highest_hop": 1, "migration_barrier_eV": {"r²SCAN": 2.63, "PBEsol": 2.56, "RPBE": 2.32}}}], "at_the_interface": [{"defect": "the Co vacancy", "searched": {"PET-OMAT": {"starts": 114, "forms": 82, "paths": 739}, "r²SCAN": {"forms": 14, "paths": 14, "further_tops_looked_at": 17}}, "forms": [{"form": "A", "emptiest_Co_site_before_it_was_emptied": {"height_A": -1.85, "neighbours_A": {"Si": [2.22, 2.24, 2.27, 2.27, 2.27, 2.29, 2.29]}, "next_atom_beyond_those_A": 3.37, "Voronoi_volume_A3": 11.5}, "nearest_atom_to_that_site_now_A": 2.08, "over_the_lowest_form_eV": {"r²SCAN": 0.0}}, {"form": "B", "emptiest_Co_site_before_it_was_emptied": {"height_A": -1.85, "neighbours_A": {"Si": [2.22, 2.24, 2.27, 2.27, 2.27, 2.29, 2.29]}, "next_atom_beyond_those_A": 3.37, "Voronoi_volume_A3": 11.5}, "nearest_atom_to_that_site_now_A": 2.01, "over_the_lowest_form_eV": {"r²SCAN": 0.19}}, {"form": "C", "emptiest_Co_site_before_it_was_emptied": {"height_A": -1.43, "neighbours_A": {"Si": [2.19, 2.25, 2.27, 2.32, 2.37, 2.46, 2.46, 2.64]}, "next_atom_beyond_those_A": 3.51, "Voronoi_volume_A3": 11.7}, "nearest_atom_to_that_site_now_A": 1.75, "over_the_lowest_form_eV": {"r²SCAN": 0.51}}, {"form": "D", "emptiest_Co_site_before_it_was_emptied": {"height_A": -1.43, "neighbours_A": {"Si": [2.19, 2.25, 2.27, 2.32, 2.37, 2.46, 2.46, 2.64]}, "next_atom_beyond_those_A": 3.51, "Voronoi_volume_A3": 11.7}, "nearest_atom_to_that_site_now_A": 1.75, "over_the_lowest_form_eV": {"r²SCAN": 0.64}}, {"form": "E", "emptiest_Co_site_before_it_was_emptied": {"height_A": -1.43, "neighbours_A": {"Si": [2.19, 2.25, 2.27, 2.32, 2.37, 2.46, 2.46, 2.64]}, "next_atom_beyond_those_A": 3.51, "Voronoi_volume_A3": 11.7}, "nearest_atom_to_that_site_now_A": 1.71, "over_the_lowest_form_eV": {"r²SCAN": 0.72}}, {"form": "F", "emptiest_Co_site_before_it_was_emptied": {"height_A": -1.53, "neighbours_A": {"Si": [2.18, 2.19, 2.3, 2.32, 2.33, 2.41, 2.42, 2.53]}, "next_atom_beyond_those_A": 3.48, "Voronoi_volume_A3": 11.2}, "nearest_atom_to_that_site_now_A": 1.6, "over_the_lowest_form_eV": {"r²SCAN": 0.83}}, {"form": "G", "emptiest_Co_site_before_it_was_emptied": {"height_A": -1.85, "neighbours_A": {"Si": [2.22, 2.24, 2.27, 2.27, 2.27, 2.29, 2.29]}, "next_atom_beyond_those_A": 3.37, "Voronoi_volume_A3": 11.5}, "nearest_atom_to_that_site_now_A": 2.1, "host_atoms_well_off_their_sites": 1, "over_the_lowest_form_eV": {"r²SCAN": 1.29}}, {"form": "H", "emptiest_Co_site_before_it_was_emptied": {"height_A": -1.85, "neighbours_A": {"Si": [2.22, 2.24, 2.27, 2.27, 2.27, 2.29, 2.29]}, "next_atom_beyond_those_A": 3.37, "Voronoi_volume_A3": 11.5}, "nearest_atom_to_that_site_now_A": 2.05, "host_atoms_well_off_their_sites": 1, "over_the_lowest_form_eV": {"r²SCAN": 1.69}}, {"form": "I", "antisites": ["Co on Si, 2.3 Å from the empty site", "Si on Co, 3.8 Å from the empty site"], "atoms_between_sites": ["Co", "Si", "Si"], "element_of_the_empty_site": "Co", "emptiest_Co_site_before_it_was_emptied": {"height_A": -1.85, "neighbours_A": {"Si": [2.22, 2.24, 2.27, 2.27, 2.27, 2.29, 2.29]}, "next_atom_beyond_those_A": 3.37, "Voronoi_volume_A3": 11.5}, "nearest_atom_to_that_site_now_A": 1.54, "over_the_lowest_form_eV": {"r²SCAN": 2.0}}, {"form": "J", "antisites": ["Co on Si, 2.3 Å from the empty site", "Si on Co, 3.8 Å from the empty site"], "element_of_the_empty_site": "Co", "emptiest_Co_site_before_it_was_emptied": {"height_A": -1.85, "neighbours_A": {"Si": [2.22, 2.24, 2.27, 2.27, 2.27, 2.29, 2.29]}, "next_atom_beyond_those_A": 3.37, "Voronoi_volume_A3": 11.5}, "nearest_atom_to_that_site_now_A": 1.96, "over_the_lowest_form_eV": {"r²SCAN": 2.02}}, {"form": "K", "emptiest_Co_site_before_it_was_emptied": {"height_A": -1.43, "neighbours_A": {"Si": [2.19, 2.25, 2.27, 2.32, 2.37, 2.46, 2.46, 2.64]}, "next_atom_beyond_those_A": 3.51, "Voronoi_volume_A3": 11.7}, "nearest_atom_to_that_site_now_A": 1.88, "host_atoms_well_off_their_sites": 1, "over_the_lowest_form_eV": {"r²SCAN": 2.07}}], "main_hops": [{"hop": 1, "between_forms": ["K", "C"], "atoms_that_move_A": [["Co", 2.3]], "Co_at_the_top": {"height_A": -0.93, "neighbours_A": {"Si": [2.04, 2.15, 2.19, 2.21]}, "next_atom_beyond_those_A": 2.65, "Voronoi_volume_A3": 13.0, "Bader_charge_e": -1.1, "moment_muB": 0.55}, "top_over_its_two_ends_eV": {"r²SCAN": [0.54, 2.1]}, "top_over_the_lowest_form_eV": {"r²SCAN": 2.61}}, {"hop": 2, "between_forms": ["A", "J"], "atoms_that_move_A": [["Si", 2.21], ["Co", 2.17]], "Si_at_the_top": {"height_A": -2.09, "neighbours_A": {"Co": [2.27], "Si": [2.28, 2.3, 2.35, 2.48, 2.65, 2.73]}, "next_atom_beyond_those_A": 3.16, "Voronoi_volume_A3": 14.1, "moment_muB": 0.01}, "top_over_its_two_ends_eV": {"r²SCAN": [2.62, 0.59]}, "top_over_the_lowest_form_eV": {"r²SCAN": 2.62}}, {"hop": 3, "between_forms": ["H", "C"], "atoms_that_move_A": [["Co", 2.34]], "Co_at_the_top": {"height_A": -2.82, "neighbours_A": {"Si": [2.09, 2.1, 2.2, 2.23]}, "next_atom_beyond_those_A": 2.59, "Voronoi_volume_A3": 12.9}, "top_over_its_two_ends_eV": {"r²SCAN": [0.94, 2.12]}, "top_over_the_lowest_form_eV": {"r²SCAN": 2.63}}, {"hop": 4, "between_forms": ["J", "I"], "atoms_that_move_A": [["Si", 1.92], ["Si", 1.52]], "Si_at_the_top": {"height_A": -1.36, "neighbours_A": {"Co": [2.24, 2.53], "Si": [2.34, 2.38, 2.64, 2.79]}, "next_atom_beyond_those_A": 2.86, "Voronoi_volume_A3": 15.1, "Bader_charge_e": 0.14, "moment_muB": 0.01}, "top_over_its_two_ends_eV": {"r²SCAN": [0.63, 0.65]}, "top_over_the_lowest_form_eV": {"r²SCAN": 2.65}}], "lowest_route_along_[-101]": {"hops_in_a_repeat": 10, "repeat_A": {"[-101]": 11.28, "[1-21]": 0.0}, "highest_hop": 4, "migration_barrier_eV": {"r²SCAN": 2.65, "PBEsol": 2.53, "RPBE": 2.13}}, "lowest_route_along_[1-21]": {"hops_in_a_repeat": 10, "repeat_A": {"[-101]": 5.64, "[1-21]": 9.76}, "highest_hop": 4, "migration_barrier_eV": {"r²SCAN": 2.65, "PBEsol": 2.53, "RPBE": 2.13}}}], "result": {"in the perfect crystal": {"migration_barrier_eV": {"r²SCAN": 2.63, "PBEsol": 2.56, "RPBE": 2.32}}, "along [-101]": {"migration_barrier_eV": {"r²SCAN": 2.65, "PBEsol": 2.53, "RPBE": 2.13}}, "along [1-21]": {"migration_barrier_eV": {"r²SCAN": 2.65, "PBEsol": 2.53, "RPBE": 2.13}}, "segregation_energy_eV_negative_if_bound": {"r²SCAN": -0.87, "PBEsol": -0.81, "RPBE": -0.77}, "easiest_top_over_the_lowest_state_in_the_perfect_crystal_eV": {"r²SCAN": 1.78, "PBEsol": 1.72, "RPBE": 1.36}, "easiest_direction_less_the_perfect_crystal_eV": {"r²SCAN": 0.03, "PBEsol": -0.03, "RPBE": -0.18}, "agreement": "In RPBE the migration barrier is lower along the interface. In r²SCAN and PBEsol the difference is within 0.05 eV of zero. They span 0.21 eV, or 117% of the largest.", "with_the_segregation_energy_counted": {"about": "That difference plus the segregation energy is the change in the activation energy of the flux that this defect carries, while it's dilute and in equilibrium with the perfect crystal. A strongly bound one soon fills its sites, and then gains less. Another defect may carry more.", "easiest_direction_less_the_perfect_crystal_eV": {"r²SCAN": -0.85, "PBEsol": -0.84, "RPBE": -0.96}, "agreement": "The methods agree on the sign. In r²SCAN, PBEsol and RPBE that flux has a lower activation energy along the interface. They span 0.12 eV, or 12% of the largest."}, "log10_rates": {"about": "The common logarithm of (kT/h) exp(−E/kT), per second, with that migration barrier as E. The prefactor is assumed, and entropies and correlation are left out, so it may be off by a few powers of ten. It's for a defect that is already there.", "at_100_C": {"easiest direction": {"r²SCAN": -22.9, "PBEsol": -21.3, "RPBE": -15.9, "spread": 7.0}, "perfect crystal": {"r²SCAN": -22.6, "PBEsol": -21.7, "RPBE": -18.4, "spread": 4.2}}, "at_400_C": {"easiest direction": {"r²SCAN": -6.7, "PBEsol": -5.8, "RPBE": -2.8, "spread": 3.9}, "perfect crystal": {"r²SCAN": -6.5, "PBEsol": -6.0, "RPBE": -4.2, "spread": 2.3}}}}, "structures": {"of": "the Co vacancy, at the interface, relaxed in r²SCAN", "cell_A": [[11.2757, 0.0, 0.0], [-5.6379, 9.765, 0.0], [0.0, 0.0, 22.6216]], "interface_at_z_A": 11.31, "symbols": "Si Si Si Si Si Si Si Si Si Si Si Si Si Si Si Si Si Si Si Si Si Si Si Si Si Si Si Si Si Si Si C C C C C C C C C C C C C Co Co Co Co Co Co Co Co Co Si Si Si Si Si Si Si Si Si Si Si Si Si Si Si Si Si Si Si Si Si Si Si Si Si Si Si Si Si Si Si Si Si Si Si Si Si Si Si Si Si Si Si Si Si Si Si Si Si Si Si Si Si Si Si Si Si Si Si Si Si Si Si Si Si Si Si C C C C C C C C C C C C C Si Si Si Si Si Si Si Si Si Si Si Si Si C C C C C C C C C C C C C Si Si Si Si Si Si Si Si Si Si Si Si Si C C C C C C C C C C C C C Co Co Co Co Co Co Co Co Co Co Co Co Co Co Co Co Co Co Co Co Co Co Co Co Co Co", "lowest_form_A": [[0.0, 0.0, 22.28], [-1.45, 3.33, 22.35], [-3.43, 6.1, 22.3], [-2.02, 9.36, 22.35], [2.08, 3.74, 22.3], [0.0, 6.51, 22.53], [1.36, 9.69, 22.3], [5.64, 3.26, 22.18], [3.49, 6.84, 22.35], [9.61, 1.35, 1.14], [7.44, 4.28, 1.16], [5.31, 7.64, 1.14], [2.0, 0.78, 1.14], [0.26, 4.25, 1.18], [-2.08, 7.42, 1.18], [5.62, 1.18, 1.16], [3.86, 4.31, 1.16], [1.83, 7.86, 1.18], [9.04, 2.17, 20.0], [0.0, 0.0, 19.83], [0.77, 2.98, 19.95], [-3.44, 7.62, 19.95], [3.0, 0.85, 20.0], [3.9, 3.78, 19.94], [-1.33, 5.28, 19.96], [-0.4, 8.28, 19.96], [6.06, 1.49, 19.94], [6.96, 4.5, 19.94], [1.74, 5.97, 19.96], [2.68, 8.94, 19.95], [4.88, 6.74, 20.0], [-0.99, 3.49, 20.52], [1.18, 1.27, 20.56], [2.13, 4.2, 20.49], [-2.11, 8.88, 20.52], [4.35, 2.07, 20.63], [5.26, 4.96, 20.63], [0.0, 6.51, 20.6], [0.94, 9.51, 20.49], [7.31, 2.73, 20.63], [-3.06, 5.83, 20.49], [3.12, 7.15, 20.52], [9.59, 0.39, 20.56], [6.15, 8.11, 20.56], [3.52, 9.18, 0.22], [7.62, 2.18, 0.18], [5.58, 5.51, 0.18], [-4.07, 8.22, 0.22], [0.56, 2.13, 0.22], [-1.73, 5.23, 0.85], [-0.24, 8.65, 0.85], [3.72, 2.08, 0.18], [1.98, 5.65, 0.85], [-3.85, 8.56, 2.62], [0.17, 2.13, 2.62], [-1.9, 5.45, 3.0], [0.07, 8.69, 3.0], [3.76, 2.14, 2.6], [1.9, 5.35, 3.0], [3.72, 8.83, 2.62], [7.56, 2.17, 2.61], [5.63, 5.45, 2.61], [0.01, -0.01, 4.29], [9.37, 3.26, 4.32], [7.44, 6.54, 4.26], [3.8, 0.02, 4.33], [1.92, 3.16, 4.28], [0.02, 6.5, 4.32], [7.61, 0.05, 4.26], [5.66, 3.24, 4.28], [3.79, 6.46, 4.32], [-1.87, 7.6, 5.79], [1.88, 1.04, 5.76], [0.04, 4.32, 5.8], [1.9, 7.6, 5.78], [5.67, 1.06, 5.75], [3.78, 4.35, 5.76], [5.63, 7.62, 5.77], [9.46, 1.09, 5.76], [7.54, 4.33, 5.78], [-3.76, 8.64, 7.41], [0.05, 2.16, 7.41], [-1.86, 5.42, 7.36], [0.03, 8.67, 7.35], [3.8, 2.16, 7.21], [1.89, 5.43, 7.37], [3.78, 8.7, 7.42], [7.56, 2.17, 7.24], [5.65, 5.42, 7.23], [0.02, 6.51, 8.83], [-1.91, 9.74, 8.87], [2.01, 3.28, 8.86], [3.73, 6.58, 8.87], [7.49, 0.0, 8.84], [5.63, 3.2, 8.81], [7.54, 6.44, 8.83], [0.04, -0.01, 8.98], [-1.76, 3.25, 8.86], [-1.89, 7.51, 10.19], [2.17, 1.04, 10.26], [0.09, 4.35, 10.2], [1.84, 7.66, 10.21], [5.68, 1.13, 10.15], [3.79, 4.21, 10.14], [5.51, 7.48, 10.28], [9.47, 1.27, 10.28], [7.49, 4.34, 10.15], [-3.47, 7.64, 12.33], [-1.36, 5.29, 12.26], [-0.38, 8.3, 12.27], [0.76, 2.95, 12.33], [1.74, 5.94, 12.27], [2.7, 8.94, 12.34], [3.0, 0.81, 12.46], [3.89, 3.76, 12.44], [4.83, 6.76, 12.46], [-0.0, -0.0, 12.63], [6.04, 1.49, 12.45], [6.95, 4.5, 12.44], [9.08, 2.2, 12.46], [-2.13, 8.82, 13.0], [-0.0, 6.51, 12.92], [0.93, 9.5, 12.98], [2.12, 4.2, 12.99], [3.06, 7.2, 13.01], [9.54, 0.47, 13.11], [4.32, 2.02, 13.07], [5.22, 5.0, 13.05], [6.09, 8.04, 13.11], [1.26, 1.26, 13.11], [7.35, 2.73, 13.05], [-3.06, 5.83, 12.98], [-0.94, 3.51, 13.0], [-3.03, 5.78, 14.9], [-0.89, 3.52, 14.9], [-0.0, 6.51, 14.84], [1.28, 1.26, 14.98], [2.14, 4.25, 14.9], [3.04, 7.23, 14.9], [-2.15, 8.78, 14.9], [4.33, 2.01, 14.96], [5.21, 5.01, 14.94], [6.09, 8.02, 14.99], [0.88, 9.5, 14.9], [7.37, 2.74, 14.95], [9.53, 0.48, 14.99], [-1.72, 7.02, 15.51], [0.42, 4.76, 15.51], [1.3, 7.74, 15.51], [2.59, 2.52, 15.56], [3.47, 5.49, 15.54], [4.34, 8.48, 15.55], [4.78, 0.25, 15.54], [5.64, 3.26, 15.56], [6.52, 6.26, 15.56], [-3.88, 9.28, 15.55], [7.8, 0.98, 15.56], [8.66, 4.01, 15.54], [-0.46, 1.77, 15.55], [8.68, 4.0, 17.44], [-0.46, 1.76, 17.43], [0.42, 4.76, 17.42], [-3.88, 9.28, 17.43], [2.58, 2.53, 17.45], [3.48, 5.51, 17.45], [-1.72, 7.02, 17.42], [4.76, 0.25, 17.45], [5.64, 3.26, 17.45], [6.54, 6.26, 17.45], [1.3, 7.74, 17.42], [7.8, 0.97, 17.45], [4.34, 8.48, 17.43], [-1.31, 5.27, 18.05], [0.82, 3.01, 18.05], [1.73, 6.0, 18.06], [3.02, 0.8, 18.08], [3.91, 3.77, 18.06], [4.82, 6.75, 18.08], [-0.42, 8.26, 18.06], [6.06, 1.5, 18.06], [6.95, 4.49, 18.06], [-3.44, 7.54, 18.05], [2.62, 8.97, 18.05], [9.08, 2.22, 18.08], [0.0, 0.0, 17.97], [5.52, 7.61, 3.41], [9.49, 1.19, 3.41], [7.48, 4.34, 3.44], [-1.88, 7.65, 3.47], [1.95, 0.96, 3.42], [-0.01, 4.29, 3.48], [1.95, 7.57, 3.45], [5.68, 1.11, 3.43], [3.8, 4.28, 3.44], [-3.74, 6.51, 6.54], [0.02, -0.01, 6.66], [-1.82, 3.26, 6.59], [0.02, 6.51, 6.57], [-1.87, 9.76, 6.63], [1.93, 3.24, 6.6], [3.76, 6.53, 6.6], [1.91, 9.76, 6.55], [5.65, 3.23, 6.56], [-1.78, 5.37, 9.77], [-3.81, 8.52, 9.86], [0.26, 2.18, 9.86], [1.9, 5.52, 9.78], [-0.08, 8.66, 9.76], [5.61, 5.39, 9.44], [3.69, 8.81, 9.87], [7.58, 2.18, 9.46]], "top_of_the_easiest_route_A": [[0.0, 0.0, 22.28], [-1.45, 3.33, 22.35], [-3.43, 6.1, 22.3], [-2.02, 9.36, 22.35], [2.08, 3.74, 22.3], [0.0, 6.51, 22.53], [1.36, 9.69, 22.3], [5.64, 3.26, 22.18], [3.49, 6.84, 22.35], [9.61, 1.35, 1.14], [7.44, 4.28, 1.16], [5.31, 7.64, 1.14], [2.0, 0.78, 1.14], [0.26, 4.25, 1.18], [-2.08, 7.42, 1.18], [5.62, 1.18, 1.16], [3.86, 4.31, 1.16], [1.83, 7.86, 1.18], [9.04, 2.17, 20.0], [0.0, 0.0, 19.83], [0.77, 2.98, 19.95], [-3.44, 7.62, 19.95], [3.0, 0.85, 20.0], [3.9, 3.78, 19.94], [-1.33, 5.28, 19.96], [-0.4, 8.28, 19.96], [6.06, 1.49, 19.94], [6.96, 4.5, 19.94], [1.74, 5.97, 19.96], [2.68, 8.94, 19.95], [4.88, 6.74, 20.0], [-0.99, 3.49, 20.52], [1.18, 1.27, 20.56], [2.13, 4.2, 20.49], [-2.11, 8.88, 20.52], [4.35, 2.07, 20.63], [5.26, 4.96, 20.63], [0.0, 6.51, 20.6], [0.94, 9.51, 20.49], [7.31, 2.73, 20.63], [-3.06, 5.83, 20.49], [3.12, 7.15, 20.52], [9.59, 0.39, 20.56], [6.15, 8.11, 20.56], [3.52, 9.18, 0.22], [7.62, 2.18, 0.18], [5.58, 5.51, 0.18], [-4.07, 8.22, 0.22], [0.56, 2.13, 0.22], [-1.73, 5.23, 0.85], [-0.24, 8.65, 0.85], [3.72, 2.08, 0.18], [1.98, 5.65, 0.85], [-3.86, 8.58, 2.63], [0.16, 2.16, 2.63], [-1.92, 5.5, 3.0], [0.02, 8.71, 3.0], [3.74, 2.16, 2.6], [1.84, 5.41, 3.0], [3.7, 8.85, 2.63], [7.55, 2.19, 2.61], [5.62, 5.48, 2.61], [0.0, 0.03, 4.29], [9.35, 3.3, 4.32], [7.41, 6.56, 4.29], [3.78, 0.06, 4.36], [1.9, 3.19, 4.27], [-0.02, 6.54, 4.34], [7.58, 0.09, 4.25], [5.63, 3.29, 4.19], [3.76, 6.51, 4.31], [-1.93, 7.64, 5.84], [1.87, 1.1, 5.77], [0.02, 4.36, 5.8], [1.88, 7.66, 5.78], [5.62, 1.11, 5.74], [3.76, 4.4, 5.72], [5.61, 7.67, 5.76], [9.43, 1.15, 5.76], [7.53, 4.38, 5.75], [-3.8, 8.69, 7.43], [0.05, 2.22, 7.41], [-1.88, 5.46, 7.37], [0.0, 8.74, 7.36], [3.87, 2.28, 7.32], [1.88, 5.49, 7.33], [3.75, 8.81, 7.34], [7.46, 2.26, 7.24], [5.58, 5.32, 7.35], [0.0, 6.57, 8.85], [-1.98, 9.74, 8.9], [1.92, 3.42, 8.84], [3.62, 6.82, 8.77], [7.49, 0.09, 8.82], [3.83, 2.65, 10.03], [7.53, 6.45, 8.87], [-0.0, 0.06, 8.96], [-1.72, 3.31, 8.86], [-1.91, 7.57, 10.21], [2.04, 0.98, 10.34], [0.1, 4.43, 10.22], [1.79, 7.75, 10.22], [5.78, 1.27, 10.14], [4.42, 4.96, 9.95], [5.42, 7.38, 10.26], [9.45, 1.32, 10.26], [7.22, 4.4, 10.08], [-3.46, 7.6, 12.34], [-1.34, 5.27, 12.28], [-0.39, 8.29, 12.29], [0.76, 2.92, 12.31], [1.75, 5.94, 12.26], [2.69, 8.93, 12.35], [3.0, 0.77, 12.5], [3.89, 3.7, 12.38], [4.81, 6.72, 12.47], [0.01, -0.04, 12.61], [6.06, 1.47, 12.46], [6.96, 4.5, 12.42], [9.09, 2.19, 12.45], [-2.14, 8.79, 13.03], [0.01, 6.5, 12.92], [0.93, 9.49, 13.0], [2.14, 4.18, 12.94], [3.06, 7.19, 13.02], [9.56, 0.45, 13.09], [4.33, 1.98, 13.09], [5.21, 4.96, 13.03], [6.09, 7.99, 13.11], [1.26, 1.24, 13.12], [7.37, 2.73, 13.05], [-3.05, 5.8, 12.98], [-0.92, 3.49, 13.0], [-3.03, 5.76, 14.9], [-0.89, 3.5, 14.9], [0.0, 6.5, 14.85], [1.28, 1.25, 14.99], [2.15, 4.23, 14.88], [3.04, 7.22, 14.91], [-2.15, 8.76, 14.92], [4.33, 1.99, 14.97], [5.21, 4.98, 14.94], [6.09, 7.99, 14.99], [0.88, 9.48, 14.91], [7.37, 2.74, 14.94], [9.54, 0.46, 14.98], [-1.72, 7.0, 15.52], [0.43, 4.75, 15.5], [1.31, 7.73, 15.52], [2.59, 2.5, 15.56], [3.47, 5.48, 15.53], [4.34, 8.47, 15.55], [4.78, 0.23, 15.56], [5.64, 3.24, 15.56], [6.52, 6.24, 15.55], [-3.88, 9.26, 15.55], [7.8, 0.97, 15.56], [8.67, 4.0, 15.54], [-0.46, 1.75, 15.55], [8.68, 3.99, 17.45], [-0.46, 1.75, 17.43], [0.42, 4.76, 17.41], [-3.88, 9.28, 17.43], [2.58, 2.52, 17.45], [3.48, 5.5, 17.44], [-1.72, 7.01, 17.42], [4.76, 0.24, 17.45], [5.64, 3.25, 17.45], [6.54, 6.25, 17.45], [1.31, 7.74, 17.42], [7.8, 0.96, 17.45], [4.35, 8.48, 17.43], [-1.3, 5.26, 18.05], [0.83, 3.01, 18.05], [1.73, 5.99, 18.05], [3.02, 0.79, 18.08], [3.91, 3.76, 18.06], [4.82, 6.74, 18.08], [-0.42, 8.25, 18.06], [6.06, 1.49, 18.06], [6.95, 4.49, 18.06], [-3.44, 7.54, 18.05], [2.62, 8.96, 18.05], [9.08, 2.21, 18.08], [0.0, -0.01, 17.98], [5.51, 7.64, 3.41], [9.47, 1.21, 3.41], [7.48, 4.38, 3.42], [-1.93, 7.68, 3.52], [1.93, 0.99, 3.42], [-0.04, 4.32, 3.47], [1.91, 7.62, 3.47], [5.65, 1.14, 3.42], [3.75, 4.34, 3.4], [-3.83, 6.52, 6.63], [0.01, 0.06, 6.64], [-1.84, 3.31, 6.6], [-0.01, 6.56, 6.59], [-1.91, 9.82, 6.67], [1.92, 3.29, 6.59], [3.76, 6.58, 6.59], [1.88, 9.82, 6.54], [5.64, 3.29, 6.39], [-1.81, 5.42, 9.78], [-3.92, 8.48, 9.91], [0.25, 2.24, 9.85], [1.96, 5.58, 9.78], [-0.11, 8.75, 9.75], [5.54, 3.38, 8.82], [3.68, 8.86, 9.85], [7.64, 2.27, 9.41]]}, "run_times": ["search for forms and paths on the learned potential PET-OMAT (211 atoms): 9,302 s on 16 vCPUs (AMD EPYC).", "r²SCAN relaxations of forms, paths and saddles in the DFT code, 45 runs (95 to 211 atoms): 52 to 2,799 s each on 8 vCPUs (AMD EPYC, AMD EPYC 9755, Intel Xeon).", "search for forms and paths on the learned potential PET-OMAT, 19 runs (95 to 211 atoms): 4 to 3,114 s each on 8 vCPUs (AMD EPYC, Intel Xeon).", "r²SCAN single point, with a search for lower electronic states, in the DFT code, 11 runs (211 to 212 atoms): 608 to 2,385 s each on 16 vCPUs (AMD EPYC, AMD EPYC 9755, Intel Xeon, Intel Xeon 6975P-C).", "r²SCAN single point, with a search for lower electronic states, in the DFT code, in which at least one calculation stopped for want of memory, 5 runs (211 atoms): 822 to 2,987 s each on 16 vCPUs (AMD EPYC, AMD EPYC 9755, Intel Xeon).", "r²SCAN single point, with a search for lower electronic states, in the DFT code, 5 runs (211 atoms): 52 to 66 s each on one H100.", "PBEsol stresses of the perfect crystal, for its lattice, in the DFT code (3 atoms): 6 s on 16 vCPUs (AMD EPYC).", "PBEsol single point, with a search for lower electronic states, in the DFT code, 3 runs (211 atoms): 22 to 44 s each on one H100.", "RPBE stresses of the perfect crystal, for its lattice, in the DFT code (3 atoms): 6 s on 16 vCPUs (AMD EPYC).", "RPBE single point, with a search for lower electronic states, in the DFT code, 3 runs (211 atoms): 22 to 35 s each on one H100.", "PBEsol single point, with a search for lower electronic states, in the DFT code (212 atoms): 225 s on 16 vCPUs (AMD EPYC).", "RPBE single point, with a search for lower electronic states, in the DFT code (212 atoms): 487 s on 16 vCPUs (Intel Xeon).", "r²SCAN single point, with a search for lower electronic states, in the DFT code, 8 runs (95 to 96 atoms): 340 to 666 s each on 8 vCPUs (AMD EPYC).", "r²SCAN single point, with a search for lower electronic states, in the DFT code, in which at least one calculation stopped for want of memory (95 atoms): 644 s on 8 vCPUs (AMD EPYC).", "r²SCAN single point, with a search for lower electronic states, in the DFT code (95 atoms): 33 s on one H200.", "PBEsol single point, with a search for lower electronic states, in the DFT code, 3 runs (95 to 96 atoms): 149 to 234 s each on 8 vCPUs (AMD EPYC).", "RPBE single point, with a search for lower electronic states, in the DFT code, 3 runs (95 to 96 atoms): 137 to 205 s each on 8 vCPUs (AMD EPYC)."]}